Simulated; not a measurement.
{"material": "Fm-3m LiH(100) on P6₃/mmc Al₅C₃N(0001)", "family": "junctions of semiconductors and insulators", "design": {"substrate": "Al5C3N", "film": "LiH", "fit": 1}, "method": "One abrupt interface between two stoichiometric slabs in vacuum, at 0 K, with the film strained to the substrate. Indices are on the axes of each space group's standard setting. Each crystal was relaxed beforehand in r²SCAN+rVV10 in VASP. The learned potential PET-MAD ranked its faces and endings, and with D3 chose the arrangement, and but for magnetic metals and some other magnets set the film's thinning and inner displacements and each slab's far face, which DFT holds as they are. r²SCAN+rVV10 in our DFT code (PAW, 480 eV, dipole correction) relaxed up to 6 Å on each side of the interface, and the same atoms of each slab alone, for up to three pairs of endings. The values are those of the pair with the highest work of separation less the cost of its two cuts, which is the potential's less what the bare slabs gain in DFT. Band edges are those of the unstrained bulk crystals in HSE06, plus any spin–orbit shift from r²SCAN in VASP, lined up by the atoms' potentials in each slab's middle, and followed to the interface along any field there.", "check_against_measurements": {"summary": "The valence offsets were compared with published measurements on 103 pairs, whatever face was measured, and the conduction offsets on 40, many of them derived from measured gaps. They were 0.91 and 0.93 eV off (root mean square). Half of the valence offsets were within 0.38 eV, but 19 missed by over 1 eV, and the worst by 3.9 eV. Sorted afterwards, those with a face that is said to be made neutral by a partly filled plane, or with a warning of a field, did no better than predicting no change, and those with a gap of over 6 eV were about 1.2 eV off. The work and the dipole are unchecked. About a fifth of the library was added after this comparison: most of its magnets, ordered alloys and semimetals, every crystal of over 24 atoms, and those with Pr, Nd or a noble gas.", "properties": {"valence offset": {"bar": "missed, with a mean error in a change of 0.92 eV, against a bar of 0.35 and 1.76 for predicting no change", "least_change_taken_as_resolved": "0.95 eV"}, "conduction offset": {"bar": "missed, with a mean error in a change of 0.70 eV, against a bar of 0.35 and 1.42 for predicting no change", "least_change_taken_as_resolved": "0.95 eV"}}}, "known_limit": "Our DFT code often warns that a k-mesh, which is shifted off Γ, lacks the crystal's symmetry. For 107 bulk crystals with that warning, the HSE06 gaps were within 0.1 eV of VASP's. Its effect on the slabs is untested.", "warnings": ["Nothing tests how far the two crystals would react in time, or whether this interface could be grown. Other faces, endings or oxygen contents can give very different values."], "substrate": {"formula": "Al5C3N", "space_group": "P6_3/mmc", "lattice_lengths_A": [3.322, 3.322, 20.757], "face": "(0001)", "cells_in_the_ending": 1, "outer_planes_before_relaxing": "AlC, Al at 2.2 Å", "on_the_relaxed_bare_face": "each element's outermost atom lies at a depth of 0.0 Å for Al, 0.2 Å for C and 8.4 Å for N", "hse06_gap_eV": 2.3, "r2scan_rvv10_gap_without_spin_orbit_coupling_eV": 1.8, "spin_orbit_coupling_included": false, "bare_ionisation_energy_eV": 4.83, "bare_electron_affinity_eV": 2.53}, "film": {"formula": "LiH", "space_group": "Fm-3m", "lattice_lengths_A": [3.991, 3.991, 3.991], "face": "(100)", "cells_in_the_ending": 1, "outer_planes_before_relaxing": "LiH, LiH at 2.0 Å", "on_the_relaxed_bare_face": "each element's outermost atom lies at a depth of 0.0 Å for H and 0.0 Å for Li", "note": "The lattice lengths are the unstrained crystal's, and the bare levels the strained film's.", "hse06_gap_eV": 3.96, "r2scan_rvv10_gap_without_spin_orbit_coupling_eV": 3.59, "spin_orbit_coupling_included": false, "bare_ionisation_energy_eV": 5.19, "bare_electron_affinity_eV": 1.23}, "fit": "6 cells of LiH(100) on 5 of Al₅C₃N(0001), with [01-1] along [1-100], in 47.8 Å² and 198 atoms; the film is strained by +1.9% and −1.9% in the plane and +0.1% along its normal", "values": {"valence_offset_eV": -1.16, "conduction_offset_eV": 0.5, "work_of_separation_J_per_m2": 0.8, "shortest_distance_across_A": 2.0, "interface_dipole_eV": -0.8, "alignment": "straddling (type I), with the lower conduction edge in Al₅C₃N and the higher valence edge in Al₅C₃N"}, "standard_errors": {}, "definitions": {"valence_offset_eV": "The film's valence edge less the substrate's.", "conduction_offset_eV": "The film's conduction edge less the substrate's.", "work_of_separation_J_per_m2": "The energy to part the interface into two relaxed slabs, with the film still strained.", "shortest_distance_across_A": "The shortest distance between an atom of the substrate and one of the film.", "interface_dipole_eV": "How far joining raises the film's levels against the substrate's, from where a common vacuum level puts them."}, "search": ["the learned potential PET-MAD, with D3's dispersion, relaxed 32 placings of 2 pairs of endings, and has a work of separation of 0.89 J/m² for this one", "Al₅C₃N ends, before relaxing and in one cell of its face, in AlC, Al at 2.2 Å", "LiH ends, before relaxing and in one cell of its face, in LiH, LiH at 2.0 Å"], "other_endings": ["in the same DFT with Al₅C₃N ending in AlN, AlC at 2.1 Å, which ranks 0.15 J/m² behind: valence offset −0.82 eV, conduction offset +0.84 eV, dipole −0.91 eV and work of separation 0.65 J/m², with a bare ionisation energy of 5.27 eV for Al₅C₃N and H–Al nearest across (its joined cell's furthest atom, of H, moved 0.43 Å)"], "bonding": "shortest distance across 2.00 Å (H–Al, the film's atom first); contacts within 1.17 times their covalent radii and 0.7 Å of both atoms' shortest: Li–C 6.3 per nm² at 2.33–2.35 Å, Li–Al 16.7 per nm² at 2.57–2.74 Å", "structure": {"cell_A": [[0.0, 5.754, 0.0], [-8.306, -2.877, 0.0], [0.0, 0.0, 50.4]], "symbols": "Al N Al C Al C Al C Al Al N Al C Al C Al C Al Al N Al C Al C Al C Al Al N Al C Al C Al C Al Al N Al C Al C Al C Al Al N Al C Al C Al C Al Al N Al C Al C Al C Al Al N Al C Al C Al C Al Al N Al C Al C Al C Al Al N Al C Al C Al C Al Li H Li H Li H Li H Li H Li H Li H Li H Li H Li H Li H Li H Li H Li H Li H Li H Li H Li H Li H Li H Li H Li H Li H Li H Li H Li H Li H Li H Li H Li H Li H Li H Li H Li H Li H Li H Li H Li H Li H Li H Li H Li H Li H Li H Li H Li H Li H Li H Li H Li H Li H Li H Li H Li H", "substrate_atoms": 90, "positions_from_the_learned_potential_A": [[-4.98, 0.96, 6.93], [-6.64, -0.0, 6.79], [-6.64, -0.0, 8.82], [-4.98, 0.96, 9.14], [-4.98, 0.96, 11.05], [-6.64, -0.0, 12.04], [-6.64, 1.92, 13.03], [-6.64, 1.92, 14.95], [-6.64, -0.0, 15.24], [-6.64, 1.92, 17.23], [-6.64, -0.0, 17.23], [-6.64, -0.0, 19.22], [-6.64, 1.92, 19.51], [-6.64, 1.92, 21.42], [-6.64, -0.0, 22.41], [-4.99, 0.92, 23.39], [-4.99, 0.95, 25.33], [-6.62, -0.02, 25.63], [-1.66, 0.96, 6.93], [-3.32, -0.0, 6.79], [-3.32, -0.0, 8.82], [-1.66, 0.96, 9.14], [-1.66, 0.96, 11.05], [-3.32, -0.0, 12.04], [-3.32, 1.92, 13.03], [-3.32, 1.92, 14.95], [-3.32, -0.0, 15.24], [-3.32, 1.92, 17.23], [-3.32, -0.0, 17.23], [-3.32, -0.0, 19.22], [-3.32, 1.92, 19.51], [-3.32, 1.92, 21.42], [-3.32, -0.0, 22.41], [-1.69, 0.96, 23.4], [-1.71, 0.96, 25.33], [-3.36, -0.02, 25.63], [-3.32, 3.83, 6.93], [-4.98, 2.87, 6.79], [-4.98, 2.87, 8.82], [-3.32, 3.83, 9.14], [-3.32, 3.84, 11.05], [-4.98, 2.88, 12.04], [-4.98, -0.96, 13.03], [-4.98, -0.96, 14.95], [-4.98, 2.88, 15.24], [-4.98, -0.96, 17.23], [-4.98, 2.88, 17.23], [-4.98, 2.88, 19.22], [-4.98, -0.96, 19.51], [-4.98, -0.97, 21.42], [-4.99, 2.88, 22.46], [-3.28, 3.85, 23.41], [-3.29, 3.82, 25.36], [-4.98, 2.86, 25.4], [-6.64, -1.92, 6.93], [-8.3, 2.87, 6.79], [-8.3, 2.87, 8.82], [-6.64, -1.92, 9.14], [-6.64, -1.92, 11.05], [0.0, 0.0, 12.04], [-0.0, 1.92, 13.03], [-0.0, 1.92, 14.95], [0.0, 0.0, 15.24], [-0.0, 1.92, 17.23], [0.0, 0.0, 17.23], [0.0, 0.0, 19.22], [-0.0, 1.92, 19.51], [-0.01, 1.92, 21.42], [-0.01, 0.0, 22.42], [-6.69, -1.9, 23.4], [-6.68, -1.93, 25.36], [-0.07, -0.02, 25.6], [-8.3, 0.96, 6.93], [-1.66, 2.87, 6.79], [-1.66, 2.87, 8.82], [-8.3, 0.96, 9.14], [-8.31, 0.96, 11.05], [-1.66, 2.88, 12.04], [-1.66, 4.8, 13.03], [-1.66, 4.8, 14.95], [-1.66, 2.88, 15.24], [-1.66, 4.8, 17.23], [-1.66, 2.88, 17.23], [-1.66, 2.88, 19.22], [-1.66, 4.8, 19.51], [-1.65, 4.8, 21.42], [-1.66, 2.88, 22.42], [-8.28, 0.96, 23.4], [-8.26, 0.96, 25.33], [-1.6, 2.86, 25.6], [-2.23, 4.1, 43.55], [-3.61, -0.21, 43.61], [-3.62, -0.21, 41.63], [-2.23, 4.11, 41.63], [-5.0, 1.23, 39.65], [-3.61, -0.21, 39.65], [-3.61, -0.21, 37.65], [-2.23, 1.23, 37.65], [-2.23, 4.1, 35.66], [-3.61, -0.21, 35.66], [-3.61, -0.21, 33.66], [-5.0, -1.65, 33.66], [-2.24, 4.11, 31.69], [-3.6, -0.21, 31.71], [-3.6, -0.18, 29.76], [-2.25, 4.15, 29.7], [-2.57, 3.98, 27.71], [-3.5, -0.13, 27.63], [-2.23, 1.23, 43.55], [-3.61, 2.67, 43.61], [-3.62, 2.67, 41.63], [-2.23, 1.23, 41.63], [-5.0, -1.65, 39.65], [-3.61, 2.67, 39.65], [-3.61, 2.67, 37.65], [-2.23, 4.1, 37.65], [-2.23, 1.23, 35.66], [-3.61, 2.67, 35.66], [-3.61, 2.67, 33.66], [-5.0, 1.23, 33.66], [-2.22, 1.22, 31.7], [-3.61, 2.66, 31.7], [-3.63, 2.61, 29.75], [-2.18, 1.2, 29.71], [-2.05, 1.17, 27.63], [-3.75, 2.64, 27.98], [-5.0, -1.65, 43.55], [-6.38, -0.21, 43.61], [-6.39, -0.21, 41.63], [-5.0, -1.65, 41.63], [-7.77, 1.23, 39.65], [-6.38, -0.21, 39.65], [-6.38, -0.21, 37.65], [-5.0, 1.23, 37.65], [-5.0, -1.65, 35.66], [-6.38, -0.21, 35.66], [-6.38, -0.21, 33.66], [-7.77, -1.65, 33.66], [-5.0, -1.64, 31.7], [-6.4, -0.21, 31.71], [-6.4, -0.18, 29.77], [-5.0, -1.57, 29.75], [-5.02, 4.01, 27.85], [-6.48, -0.14, 27.64], [-5.0, 1.23, 43.55], [-6.38, 2.67, 43.61], [-6.39, 2.67, 41.63], [-5.0, 1.23, 41.63], [-7.77, -1.65, 39.65], [-6.38, 2.67, 39.65], [-6.38, 2.67, 37.65], [-5.0, -1.65, 37.65], [-5.0, 1.23, 35.66], [-6.38, 2.67, 35.66], [-6.38, 2.67, 33.66], [-7.77, 1.23, 33.66], [-5.0, 1.22, 31.71], [-6.38, 2.66, 31.7], [-6.37, 2.61, 29.76], [-5.0, 1.17, 29.79], [-5.0, 1.26, 27.64], [-6.27, 2.63, 27.98], [-7.77, -1.65, 43.55], [-0.85, 2.67, 43.61], [-0.85, 2.67, 41.63], [-7.77, -1.65, 41.63], [-2.23, 4.1, 39.65], [-0.85, 2.67, 39.65], [-0.85, 2.67, 37.65], [-7.77, 1.23, 37.65], [-7.77, -1.65, 35.66], [-0.85, 2.67, 35.66], [-0.85, 2.67, 33.66], [-2.23, 1.23, 33.66], [-7.77, -1.64, 31.69], [-0.86, 2.67, 31.68], [-0.88, 2.67, 29.7], [-7.75, -1.61, 29.7], [-7.45, -1.77, 27.73], [-1.18, 2.8, 27.61], [-7.77, 1.23, 43.55], [-0.85, -0.21, 43.61], [-0.85, -0.21, 41.63], [-7.77, 1.23, 41.63], [-2.23, 1.23, 39.65], [-0.85, -0.21, 39.65], [-0.85, -0.21, 37.65], [-7.77, -1.65, 37.65], [-7.77, 1.23, 35.66], [-0.85, -0.21, 35.66], [-0.85, -0.21, 33.66], [-2.23, 4.1, 33.66], [-7.79, 1.22, 31.7], [-0.83, -0.21, 31.68], [-0.81, -0.2, 29.7], [-7.81, 1.2, 29.72], [-7.93, 1.18, 27.63], [-0.51, -0.08, 27.62]], "relaxed_positions_A": [[-4.98, 0.96, 6.93], [-6.64, -0.0, 6.79], [-6.64, -0.0, 8.82], [-4.98, 0.96, 9.14], [-4.98, 0.96, 11.05], [-6.64, 0.0, 12.04], [-6.64, 1.92, 13.03], [-6.64, 1.92, 14.95], [-6.64, 0.0, 15.24], [-6.64, 1.92, 17.23], [-6.64, 0.0, 17.23], [-6.64, 0.0, 19.22], [-6.64, 1.92, 19.51], [-6.64, 1.92, 21.43], [-6.64, -0.0, 22.41], [-4.98, 0.93, 23.41], [-4.99, 0.95, 25.35], [-6.62, -0.03, 25.66], [-1.66, 0.96, 6.93], [-3.32, -0.0, 6.79], [-3.32, -0.0, 8.82], [-1.66, 0.96, 9.14], [-1.66, 0.96, 11.05], [-3.32, 0.0, 12.04], [-3.32, 1.92, 13.03], [-3.32, 1.92, 14.95], [-3.32, 0.0, 15.24], [-3.32, 1.92, 17.23], [-3.32, 0.0, 17.23], [-3.32, 0.0, 19.22], [-3.32, 1.92, 19.51], [-3.33, 1.92, 21.43], [-3.33, -0.0, 22.41], [-1.69, 0.96, 23.42], [-1.71, 0.95, 25.34], [-3.35, -0.03, 25.66], [-3.32, 3.83, 6.93], [-4.98, 2.87, 6.79], [-4.98, 2.87, 8.82], [-3.32, 3.83, 9.14], [-3.32, 3.84, 11.05], [-4.98, 2.88, 12.04], [-4.98, -0.96, 13.03], [-4.98, -0.96, 14.95], [-4.98, 2.88, 15.24], [-4.98, -0.96, 17.23], [-4.98, 2.88, 17.23], [-4.98, 2.88, 19.22], [-4.98, -0.96, 19.51], [-4.98, -0.97, 21.43], [-4.98, 2.88, 22.45], [-3.28, 3.85, 23.42], [-3.29, 3.82, 25.36], [-4.98, 2.86, 25.48], [-6.64, -1.92, 6.93], [-8.3, 2.87, 6.79], [-8.3, 2.87, 8.82], [-6.64, -1.92, 9.14], [-6.64, -1.92, 11.05], [0.0, 0.0, 12.04], [0.0, 1.92, 13.03], [0.0, 1.92, 14.95], [0.0, 0.0, 15.24], [0.0, 1.92, 17.23], [0.0, 0.0, 17.23], [0.0, 0.0, 19.22], [0.0, 1.92, 19.51], [-0.01, 1.92, 21.43], [-0.01, 0.0, 22.42], [-6.68, -1.91, 23.42], [-6.68, -1.94, 25.37], [-0.07, -0.02, 25.63], [-8.3, 0.96, 6.93], [-1.66, 2.87, 6.79], [-1.66, 2.87, 8.82], [-8.3, 0.96, 9.14], [-8.31, 0.96, 11.05], [-1.66, 2.88, 12.04], [-1.66, 4.8, 13.03], [-1.66, 4.8, 14.95], [-1.66, 2.88, 15.24], [-1.66, 4.8, 17.23], [-1.66, 2.88, 17.23], [-1.66, 2.88, 19.22], [-1.66, 4.8, 19.51], [-1.66, 4.8, 21.42], [-1.65, 2.88, 22.42], [-8.28, 0.96, 23.42], [-8.26, 0.95, 25.34], [-1.59, 2.86, 25.63], [-2.23, 4.1, 43.67], [-3.61, -0.21, 43.74], [-3.62, -0.21, 41.75], [-2.23, 4.1, 41.75], [-5.0, 1.23, 39.77], [-3.61, -0.21, 39.77], [-3.61, -0.21, 37.78], [-2.23, 1.23, 37.78], [-2.23, 4.1, 35.78], [-3.61, -0.21, 35.78], [-3.61, -0.21, 33.78], [-5.0, -1.65, 33.78], [-2.23, 4.11, 31.77], [-3.6, -0.21, 31.79], [-3.59, -0.19, 29.82], [-2.24, 4.14, 29.75], [-2.59, 3.97, 27.72], [-3.5, -0.14, 27.65], [-2.23, 1.23, 43.67], [-3.61, 2.67, 43.74], [-3.62, 2.67, 41.75], [-2.23, 1.23, 41.75], [-5.0, -1.65, 39.77], [-3.61, 2.66, 39.77], [-3.61, 2.66, 37.78], [-2.23, 4.1, 37.78], [-2.23, 1.23, 35.78], [-3.61, 2.66, 35.78], [-3.61, 2.66, 33.78], [-5.0, 1.23, 33.78], [-2.22, 1.22, 31.78], [-3.61, 2.66, 31.78], [-3.63, 2.61, 29.8], [-2.19, 1.2, 29.76], [-2.03, 1.15, 27.64], [-3.77, 2.64, 27.99], [-5.0, -1.65, 43.67], [-6.38, -0.21, 43.74], [-6.39, -0.21, 41.75], [-5.0, -1.65, 41.75], [-7.77, 1.23, 39.77], [-6.38, -0.21, 39.77], [-6.38, -0.21, 37.78], [-5.0, 1.23, 37.78], [-5.0, -1.65, 35.78], [-6.38, -0.21, 35.78], [-6.38, -0.21, 33.78], [-7.77, -1.65, 33.78], [-5.0, -1.65, 31.78], [-6.39, -0.21, 31.79], [-6.4, -0.19, 29.82], [-5.0, -1.58, 29.81], [-5.01, 4.05, 27.93], [-6.48, -0.14, 27.66], [-5.0, 1.23, 43.67], [-6.38, 2.67, 43.74], [-6.39, 2.67, 41.75], [-5.0, 1.23, 41.75], [-7.77, -1.65, 39.77], [-6.38, 2.66, 39.77], [-6.38, 2.66, 37.78], [-5.0, -1.65, 37.78], [-5.0, 1.23, 35.78], [-6.38, 2.66, 35.78], [-6.38, 2.66, 33.78], [-7.77, 1.23, 33.78], [-5.0, 1.22, 31.79], [-6.39, 2.66, 31.79], [-6.37, 2.61, 29.8], [-5.0, 1.17, 29.83], [-5.0, 1.24, 27.68], [-6.25, 2.63, 28.0], [-7.77, -1.65, 43.67], [-0.85, 2.67, 43.74], [-0.85, 2.67, 41.75], [-7.77, -1.65, 41.75], [-2.23, 4.1, 39.77], [-0.85, 2.66, 39.77], [-0.85, 2.66, 37.78], [-7.77, 1.23, 37.78], [-7.77, -1.65, 35.78], [-0.85, 2.66, 35.78], [-0.85, 2.66, 33.78], [-2.23, 1.23, 33.78], [-7.77, -1.65, 31.77], [-0.85, 2.67, 31.77], [-0.88, 2.67, 29.76], [-7.76, -1.62, 29.75], [-7.42, -1.78, 27.74], [-1.21, 2.81, 27.59], [-7.77, 1.23, 43.67], [-0.85, -0.21, 43.74], [-0.85, -0.21, 41.75], [-7.77, 1.23, 41.75], [-2.23, 1.23, 39.77], [-0.85, -0.21, 39.77], [-0.85, -0.21, 37.78], [-7.77, -1.65, 37.78], [-7.77, 1.23, 35.78], [-0.85, -0.21, 35.78], [-0.85, -0.21, 33.78], [-2.23, 4.1, 33.78], [-7.78, 1.22, 31.78], [-0.84, -0.21, 31.77], [-0.81, -0.21, 29.76], [-7.81, 1.2, 29.76], [-7.94, 1.15, 27.65], [-0.48, -0.07, 27.6]], "largest_force_eV_per_A": 0.034}, "run_times": ["structure search with the learned potential PET-MAD and D3 (198 atoms): 287 s on 16 vCPUs (Intel Xeon).", "r²SCAN+rVV10 potentials and edges of a bulk crystal in our DFT code, 2 runs (2 to 18 atoms): 5 to 10 s each on 16 vCPUs (AMD EPYC).", "HSE06 band edges of a bulk crystal in our DFT code, 2 runs (2 to 18 atoms): 6 to 8 s each on 16 vCPUs (AMD EPYC, Intel Xeon).", "r²SCAN+rVV10 relaxation of a slab in our DFT code, 5 runs (90 to 198 atoms): 22 to 271 s each on 16 vCPUs (AMD EPYC, Intel Xeon).", "r²SCAN+rVV10 single point of a slab in our DFT code, 5 runs (90 to 198 atoms): 29 to 176 s each on 16 vCPUs (AMD EPYC, Intel Xeon)."]}